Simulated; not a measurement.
{"series": "Pairs of Al on a site of Si with a defect between the sites in 4H-SiC, at the charge +1", "what_changes": "the partner", "about": "These values are gathered from the members' own records, and the series may have further members that aren't given here. A pair of members is compared in the methods that have both. The methods disagree on it if two put it in opposite orders, each by more than any stated margin, and it's otherwise too close to tell if one is within that margin. Signs are counted likewise. A percentage is null where the mean size is within the margin. Agreement between methods doesn't show that they're right.", "quantities": [{"quantity": "the relaxation volume with the Fermi level tied to the conduction band's edge, in Å³", "methods_and_checks": ["Plane-wave PAW DFT, from supercells' stresses, with each method on its own lattice. Against measurements, and as a share of their mean size, HSE06 missed the volumes of 12 dopants in Si, Ge, GaAs and diamond by 20% on average, the pressure shifts of 16 levels in Si, Ge, GaAs and InP by 19%, and the traceless dipoles of 6 defects in Si and diamond by 26%, with every clear sign right. Most of those levels' shifts are largely the band's own. No other host was checked, and so no oxide or nitride."], "members": [{"member": "an interstitial C", "HSE06": 14.3, "DD-r²SCAN": 14.4, "r²SCAN": 14.5}, {"member": "an interstitial O", "HSE06": 12.9, "DD-r²SCAN": 13.0, "r²SCAN": 13.1}], "agreement": {"margin": 0.7, "all methods": {"on_each_member's_sign": {"agree": 2, "disagree": 0}, "on_each_pair's_order": {"agree": 1, "disagree": 0}}, "DD-r²SCAN against HSE06": {"on_each_member's_sign": {"agree": 2, "disagree": 0}, "on_each_pair's_order": {"agree": 1, "disagree": 0}, "mean_difference": 0.1, "mean_absolute_difference_as_percent_of_the_mean_size": 0.7, "mean_absolute_difference_in_changes_between_members_as_percent_of_their_mean_size": 0.0}, "r²SCAN against HSE06": {"on_each_member's_sign": {"agree": 2, "disagree": 0}, "on_each_pair's_order": {"agree": 1, "disagree": 0}, "mean_difference": 0.2, "mean_absolute_difference_as_percent_of_the_mean_size": 1.5, "mean_absolute_difference_in_changes_between_members_as_percent_of_their_mean_size": 0.0}}}]}